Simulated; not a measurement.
{"formula": "Rb2PbNb2O7", "space_group": "Imm2", "property": "effective masses", "method": {"name": "r²SCAN without spin–orbit coupling or phonons, as the bare bands' conductivity masses, averaged over each edge's carriers at 300 K", "program": "The DFT code and BoltzTraP2 26.3.1", "known_error": "In our tests against HSE06 with spin–orbit coupling, r²SCAN's mean masses were 8% off for the electrons of 12 semiconductors and 13% off for the holes of nine, which were mostly too light."}, "notes": ["A carrier's mass is the harmonic mean over directions.", "The distance to the next band is the least at one k-point, among the states within 0.1 eV of the edge.", "Spin–orbit coupling on its heavy atoms can change the masses markedly.", "Values are capped at 50 mₑ. A heavier mass is only rough, and the interpolation's noise can make it far too light.", "Coordinates of k are in the reciprocal axes of the conventional cell.", "The remaining notes are on the crystal's structure and ground state.", "In a wide-gap oxide of Ti, V, Nb, Ta, Mo or W, the gap in r²SCAN is typically 0 to 15% below the measured edge of absorption, by our tests."], "values": {"electron_mass_mₑ": 1.5, "electron_masses_by_direction_mₑ": {"along c": 0.62, "along a": 2.5, "along b": "over 50"}, "electron_density_of_states_mass_mₑ": 3.8, "effective_density_of_conduction_states_at_300_K_per_cm3": 1.9e+20, "conduction_bottom_at": "zone-boundary point k = (0, 1, 0)", "distance_to_the_next_conduction_band_eV": 0.0, "hole_mass_mₑ": 1.9, "hole_masses_by_direction_mₑ": {"along c": 1.2, "along a": 1.3, "along b": "over 50"}, "hole_density_of_states_mass_mₑ": 3.3, "effective_density_of_valence_states_at_300_K_per_cm3": 1.5e+20, "valence_top_at": "zone-boundary point k = (0, 0.5, 0.5)", "distance_to_the_next_valence_band_eV": 0.36}, "structure": {"cell": {"a": 3.994, "b": 22.369, "c": 4.177}, "sites": [["Rb", "4d", 0, 0.1915, 0], ["Pb", "2a", 0, 0, 0.08], ["Nb", "4d", 0, 0.4055, 0.0221], ["O", "2b", 0, 0.5, 0.9311], ["O", "4d", 0, 0.0861, 0.4599], ["O", "4d", 0, 0.3239, 0.9789], ["O", "4d", 0, 0.4104, 0.4656]], "relaxed_in": "r²SCAN", "starting_structure": "a guess, made by putting other elements into another crystal's structure, and relaxing or resizing it with learned potentials"}, "ground_state": {"method": "r²SCAN", "program": "dft", "energy_above_hull_meV_per_atom": 0, "magnetic_order": "none"}, "notes_on_the_results": {"notes": ["Electrons, whose edge lies at the zone-boundary point k = (0, 1, 0): 0.62 mₑ along c, 2.52 along a and 360 along b, with a harmonic mean of 1.49. Their density-of-states mass, with all bands and valleys, is 3.80 mₑ. At the edge's own wavevector, the next band lies 0.05 eV higher. Among the states within 0.1 eV of the edge, that vertical distance falls to zero.", "Holes, whose edge lies at the zone-boundary point k = (0, 0.5, 0.5): 1.22 mₑ along c, 1.31 along a and 1400 along b, with a harmonic mean of 1.89. Their density-of-states mass, with all bands and valleys, is 3.28 mₑ. At the edge's own wavevector, the next band lies 0.51 eV lower. Among the states within 0.1 eV of the edge, that vertical distance falls to about 0.36 eV.", "The remaining notes are on the crystal's structure and ground state.", "The crystal's relaxation began in space group Cm with 12 atoms in the primitive cell, and ended within 0.03 Å of the higher symmetry of space group Imm2."]}, "run_times": {"this_property": ["r²SCAN single point with band energies, 5 runs (12 atoms, 60 k-points): from 13 s (bands at 320 k-points) to 28 s (bands at 100 k-points) on 16 vCPUs (Intel Xeon), summing to 92 s.", "r²SCAN single point with band energies (12 atoms, 60 k-points, bands at 1 k-point): 14 s on 4 vCPUs (Intel Xeon).", "BoltzTraP2, band interpolation and Boltzmann transport (12 atoms, 4 bands, 612 irreducible k-points): 6 s on 4 vCPUs (Intel Xeon).", "Together these used 26 vCPU-minutes."]}}